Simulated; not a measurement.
{"title": "A radical breaks one of a surface atom's bonds (the etchant: Cl; the surface: amorphous Si₃N₄ with 4.3 F and 4.3 NH per nm²; the site: 2; the bond: to *N (a back bond); the atom's end groups: F₃; the atom's bonds to the solid: 1; the atom that the radical attacks: the reacting one; the earlier steps: 2 × HF)", "sort": "a radical breaks one of a surface atom's bonds", "series": [{"series": "A radical breaks one of a surface atom's bonds (the surface: amorphous Si₃N₄ with 4.3 F and 4.3 NH per nm²; the site: 2; the bond: to *N (a back bond); the atom's end groups: F₃; the atom's bonds to the solid: 1; the atom that the radical attacks: the reacting one; the earlier steps: 2 × HF)", "what_changes": "the etchant", "here": "Cl"}, {"series": "A radical breaks one of a surface atom's bonds (the etchant: Cl; the atom's end groups: F₃; the atom's bonds to the solid: 1; the atom that the radical attacks: the reacting one; the earlier steps: 2 × HF; the kind of bond: one to the solid)", "what_changes": "the surface and its site", "here": "amorphous Si₃N₄ with 4.3 F and 4.3 NH per nm²; site 2; (*N)SiF₃; bond to *N (a back bond)"}, {"series": "A radical breaks one of a surface atom's bonds (the etchant: Cl; the surface: amorphous Si₃N₄ with 4.3 F and 4.3 NH per nm²; the site: 2; the atom's end groups at first: F; the atom that the radical attacks: the reacting one; the kind of bond: one to the solid; the earlier steps' gas: HF)", "what_changes": "the number of earlier steps on that atom", "here": "2, (*N)SiF₃, bond to *N (a back bond)"}], "method": "The structures were to be converged with r²SCAN+rVV10 on a slab, in VASP 6.6.1, after any search for them with a learned potential.", "no_result": "The potential found no product of an earlier step that holds together. ", "run_times": ["search for the lowest product with the learned potential PET-MAD and D3(BJ), 2 runs (97 atoms): 354 to 442 s each on 16 vCPUs (AMD EPYC, Intel Xeon)."]}